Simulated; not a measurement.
{"property": "local vibrational modes of a defect", "host": "wurtzite AlN", "formula": "AlN", "defect": "Ca on a site of Al paired with an interstitial H", "symbol": "Ca_Al–H_i", "charge": "0", "space_group_of_the_host": "P6_3mc", "series": ["Local modes of an interstitial H paired with another defect, in wurtzite AlN", "Local modes of Ca_Al–H_i in wurtzite AlN, by charge", "Local modes of Ca_Al–H_i(0) across hosts"], "method": "Every value is calculated by DFT, and not measured, in the plane-wave PAW program VASP 6.6.1, and is in the meta-GGA r²SCAN unless it's under another method's name. The cell has 72 sites, on the lattice of r²SCAN in our DFT code, with one mean-value k-point, a cutoff of 500 eV and the PAW files Al, Ca_sv_GW, H_GW and N_GW_new. Each run began with a rough one in PBEsol. The form and spin that it starts from were the lowest at this charge in HSE06, in a search of many sites, shapes and spins in our DFT code, on an earlier build, in which this charge is stable for some Fermi levels. That leaves out states whose carrier spreads into the host's bands. Such a search misses a lower form in about 4% of cases. r²SCAN relaxed that start, and moved the light atom (H#1) by ±0.02 Å along three axes. The other force constants began as the perfect supercell's in r²SCAN, with guessed springs for new bonds. Those that a local mode needs were then calculated, by further moves along it, until at least 95% of it lay along calculated moves. That analysis is by our own code. To compare methods, the screened hybrid HSE06 and the GGAs PBEsol and RPBE were each set to relax the defect in that cell, and to move it there along the highest of those modes, up to three (only the highest of a degenerate set), allowing for a small change in their shape. All keep that one lattice. Each method's own would change its values. A stretch's anharmonic levels solve Schrödinger's equation on r²SCAN's curve along that mode alone. That leaves out its coupling to bends, rotation and the neighbours' own motion, which matters most for H between two atoms or in a strong hydrogen bond. There is no dispersion term, spin–orbit coupling, temperature or zero-point expansion of the lattice.", "lab_check": "For modes of H, r²SCAN passed a check against 43 measured lines, mostly stretches, in Si, Ge, III–V and II–VI compounds and oxides. Taking the anharmonic fundamental where one is given, it was 3.3% off on average and 12% at worst, and its changes between defects in one host were 15% off, with the right sign in all 61 that were over 3%. Ten of those stretches have only a harmonic value, which was 5% too high on average. With the same anharmonic shifts, HSE06 was about 4% off (mostly too high), PBEsol 6% (mostly too low) and RPBE 3%. Over both H and heavier atoms, 45 isotope shifts were 4.6% off. Most of the measured lines were read in abstracts, reviews and tables, and no mode in a gap of the host's bands was among them.", "known_error": "In 95 defects in oxides, nitrides and other crystals with wide gaps, a cell of about twice this size changed local modes by 0.5% on average and 2.6% at most, but for one that relaxed otherwise. A 2×2×2 k-mesh changed those of about 120 defects by 0.2% on average and 3% at most. Harder PAW files at 950 eV changed 115 defects' modes by 0.5% on average and 7% at most. Moving every atom changed three defects' by at most 0.2%. A mode near a band's edge can count as local in one cell and not in another, and one can be missed if it's weakly localised, above all in a gap, or if it lies mostly on a displaced neighbour. Under 1,000 cm⁻¹ HSE06's values, which come from its forces, are now and then rough. ", "definitions": "A local mode here lies outside the perfect crystal's phonon bands (over 1% above their top, or in a gap and 2.5% clear of them), and has at least 30% of its kinetic energy on the light atoms and their neighbours. The defect's other atoms may have modes of their own, which are given apart, and only where they were calculated and lie over 2% above the bands. The point group is that of the atoms within about 3 Å of the defect, to 0.05 Å. Modes that it makes degenerate are given as one, at their mean, since the cell's shape and its k-points can split them, and can lower the point group too. Wavenumbers are harmonic unless they're called anharmonic, and are for each element's commonest isotope. Whether a mode shows in infrared absorption or Raman scattering isn't calculated. A light atom's force constants and own wavenumbers are with every other atom held, along its three principal axes, and aren't lines of a spectrum. Its quartiles are those of the wavenumbers among which its kinetic energy along that axis is shared once all atoms move. Inside the host's bands these are rough, since they rest mostly on the perfect crystal's force constants, and are no sharp lines. A small v is a vacancy.", "structure_in_r²SCAN": {"shape": "One Ca lies on a 4-fold site of Al, with 5 N at 2.18 to 2.94 Å. One H lies between the sites, with 1 N at 1.02 Å. Those two atoms are 3.25 Å apart.", "point_group": "Cs", "atoms_Å": {"H#1": "0.000 0.000 0.000", "N#2": "-0.837 -0.487 0.322", "Ca#3": "-2.676 -1.547 0.991", "N#4": "0.361 2.025 0.485"}, "largest_force_left_eV/Å": 0.003}, "electrons_in_r²SCAN": {"net_spin_μB": 0, "least_gap_within_one_spin_at_the_k_point_eV": 5.36, "energies_of_other_net_spins_above_it_unrelaxed_eV": {"2 μB": 5.45}}, "top_of_the_host's_phonon_bands_in_r²SCAN": "898 cm⁻¹, from the force constants of a perfect cell of 160 sites. Those lack the long-range field of the longest longitudinal optical waves, which may lie higher, or in a gap. Without that field a gap among the optical bands can also close, and a mode in it then isn't listed.", "local_modes": [{"r²SCAN_wavenumber_cm⁻¹": 3372, "degeneracy": 1, "lies": "275% above the host's phonon bands", "motion": "It mainly stretches N#2–H#1.", "shares_of_its_kinetic_energy": {"H#1": 0.94, "N#2": 0.06}, "moves_for_a_longest_of_1": {"H#1": "0.82 0.47 -0.33", "N#2": "-0.06 -0.03 0.02"}, "changes_of_bonds_with_those_moves": {"H#1–N#2": 1.07}, "direction_of_H#1's_move": "71° from the c axis", "isotopes_in_r²SCAN": [{"change": "D in place of H at H#1", "wavenumber_cm⁻¹": 2460, "shift_cm⁻¹": -912.7, "ratio_of_H's_to_D's": 1.371}, {"change": "¹⁵N in place of ¹⁴N at N#2", "wavenumber_cm⁻¹": 3365, "shift_cm⁻¹": -6.9}], "anharmonic_in_r²SCAN": {"fundamental_cm⁻¹": 3216, "change_from_the_harmonic_%": -4.6, "first_overtone_cm⁻¹": 6270, "fundamental_with_D_cm⁻¹": 2377, "ratio_of_H's_to_D's": 1.353, "change_in_N#2–H#1_in_Å_and_energy_in_eV": ["-0.262 2.598", "-0.131 0.458", "0.000 0.000", "0.131 0.257", "0.262 0.791", "0.394 1.391"]}, "by_method_cm⁻¹": {"r²SCAN": 3372, "HSE06": 3401, "PBEsol": 3189, "RPBE": 3267}, "methods'_range_as_%_of_their_mean": 6.4}, {"r²SCAN_wavenumber_cm⁻¹": 1050, "degeneracy": 1, "lies": "17% above the host's phonon bands", "motion": "H#1 moves across its bond to N#2: a bend, or wag.", "shares_of_its_kinetic_energy": {"H#1": 0.9, "N#2": 0.03}, "moves_for_a_longest_of_1": {"H#1": "0.29 0.16 0.94"}, "direction_of_H#1's_move": "19° from the c axis", "isotopes_in_r²SCAN": [{"change": "D in place of H at H#1", "no_value": "It then mixes with other modes, or no longer counts as local."}], "by_method_cm⁻¹": {"r²SCAN": 1050, "HSE06": 1058, "PBEsol": 1017, "RPBE": 1028}, "methods'_range_as_%_of_their_mean": 3.9}, {"r²SCAN_wavenumber_cm⁻¹": 1005, "degeneracy": 1, "lies": "12% above the host's phonon bands", "motion": "H#1 moves across its bond to N#2: a bend, or wag.", "shares_of_its_kinetic_energy": {"H#1": 0.85, "N#2": 0.04}, "moves_for_a_longest_of_1": {"H#1": "-0.50 0.87 0.01", "N#2": "0.03 -0.05 0.00"}, "direction_of_H#1's_move": "89° from the c axis", "isotopes_in_r²SCAN": [{"change": "D in place of H at H#1", "no_value": "It then mixes with other modes, or no longer counts as local."}], "by_method_cm⁻¹": {"r²SCAN": 1005, "HSE06": 1013, "PBEsol": 975, "RPBE": 989}, "methods'_range_as_%_of_their_mean": 3.8}], "light_atoms_in_r²SCAN": [{"atom": "H#1", "neighbours_Å": {"N#2": 1.021}, "nearest_N_O_or_F_that_it_faces": "N#4, at 2.11 Å from it and 2.79 Å from N#2, with an angle of 122° at the H", "principal_axes": [{"axis": "-0.82 -0.47 0.33", "force_constant_eV/Å²": 39.6, "own_wavenumber_cm⁻¹": 3270, "quartiles_cm⁻¹": [3370, 3370, 3370]}, {"axis": "0.29 0.16 0.94", "force_constant_eV/Å²": 3.82, "own_wavenumber_cm⁻¹": 1016, "quartiles_cm⁻¹": [1050, 1050, 1050]}, {"axis": "-0.50 0.87 0.01", "force_constant_eV/Å²": 3.4, "own_wavenumber_cm⁻¹": 957, "quartiles_cm⁻¹": [1010, 1010, 1010]}], "harmonic_zero_point_energy_saved_by_D_meV": 93}], "bonds_by_method_Å": {"H#1–N#2": {"r²SCAN": 1.021, "HSE06": 1.021, "PBEsol": 1.039, "RPBE": 1.03}, "H#1···N#4": {"r²SCAN": 2.113, "HSE06": 2.111, "PBEsol": 2.098, "RPBE": 2.11}}, "host_crystal": {"primitive_cell_Å": ["3.1071 0.0000 0.0000", "-1.5536 2.6908 0.0000", "0.0000 0.0000 4.9789"], "supercell_matrices": {"72 sites": [[-3, -1, -1], [3, 1, -1], [0, -3, 1]]}}, "run_times": ["r²SCAN relaxation, force constants and local modes, in VASP, in the small cell (73 atoms): 1,345 s on 16 vCPUs (AMD EPYC).", "HSE06 relaxation and displacements, in VASP, in the small cell (73 atoms): 567 s on 16 vCPUs (AMD EPYC).", "PBEsol relaxation and displacements, in VASP, in the small cell (73 atoms): 146 s on 16 vCPUs (AMD EPYC).", "RPBE relaxation and displacements, in VASP, in the small cell (73 atoms): 116 s on 16 vCPUs (Intel Xeon).", "r²SCAN single point at another spin, in VASP, in the small cell (73 atoms): 191 s on 16 vCPUs (Intel Xeon)."]}